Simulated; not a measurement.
{"formula": "MnIr6In5", "space_group": "Cmmm", "property": "orbital make-up of the electronic states", "method": {"name": "r²SCAN, with Löwdin's projections of the states", "program": "our DFT code", "known_error": "In our tests on 61 crystals, our DFT code and VASP agreed within 0.05 eV on a centre and 1 point on a share nine times in ten, but another choice of orbitals often changes a share by 10 to 60% of itself, and typically moves a centre by 0.1 eV, or by 0.3 for an early metal's d and 0.7 for a metal's p."}, "notes": ["Our DFT code projects the states on free atoms' orbitals, made orthogonal by Löwdin's method, and our own script averages over energy, so counts and shares are approximate.", "A shell's centre is the mean energy of the middle 80% of its filled states, over all its element's atoms, and its marks are the means around their 10% and 90% points. Its count includes its share of the bonds, so a formally empty shell has one too.", "Energies are from the Fermi level, and states are counted down to −12 eV, or −17 for In 5s and In 5p. A shell may have gaps between its marks, so its centre is a mean and needn't be a level. Weight in a distant band can pull a mark far out, and the centre too.", "Densities of states are of both spins, and are converged to about 5%, except beside narrow peaks and in dips. Those at the Fermi level are averaged over about 0.1 eV, so beside a steep edge they take in its tail.", "The rest of the states lies in shells that aren't named, such as most elements' outer s, or in no orbital, as between the atoms. Most metals' empty p shells aren't projected on, so their neighbours' counts and shares take in part of that weight.", "These states are calculated without spin–orbit coupling, which would split In 5p and Ir 5d.", "The remaining notes are on the crystal's structure and ground state.", "r²SCAN can give a metal moments that are too large, or that the real one lacks, and can choose the wrong order."], "structure": {"cell": {"a": 4.518, "b": 13.56, "c": 6.4}, "sites": [["Mn", "2a", 0, 0, 0], ["Ir", "4l", 0, 0.5, 0.2476], ["Ir", "8n", 0, 0.1654, 0.2466], ["In", "2d", 0, 0, 0.5], ["In", "4i", 0, 0.3363, 0], ["In", "4j", 0, 0.3328, 0.5]], "relaxed_in": "r²SCAN", "starting_structure": "a guess, made by putting other elements into a known structure and scaling its cell"}, "values": {"filled_shells": {"Mn 3d": {"electrons_per_atom": 5.5, "centre_eV": -3.07, "lower_mark_eV": -4.8, "upper_mark_eV": -1.2}, "Ir 5d": {"electrons_per_atom": 8.2, "centre_eV": -2.91, "lower_mark_eV": -5.2, "upper_mark_eV": -1.3}, "In 5s": {"electrons_per_atom": 1.0, "centre_eV": -7.44, "lower_mark_eV": -10.1, "upper_mark_eV": -4.4}, "In 5p": {"electrons_per_atom": 2.2, "centre_eV": -4.8, "lower_mark_eV": -8.6, "upper_mark_eV": -1.8}}, "states_at_the_fermi_level_per_eV_per_atom": 0.19, "mean_states_per_eV_per_atom_in_ranges_from_the_fermi_level": {"−1.5 to 0 eV": 0.47, "−0.3 to 0 eV": 0.19, "0 to 0.3 eV": 0.37, "0 to 1.5 eV": 0.47}, "shares_at_the_fermi_level_percent": {"Ir 5d": 68, "In 5p": 15, "Mn 3d": 5, "In 5s": 1, "the rest": 10}, "states_at_the_fermi_level_per_eV_per_atom_of_its_element": {"Mn 3d": 0.13, "Ir 5d": 0.26, "In 5s": 0.005, "In 5p": 0.071}}, "ground_state": {"method": "r²SCAN", "program": "our DFT code", "energy_above_hull_meV_per_atom": 77, "magnetic_order": "ferromagnetic"}, "notes_on_the_results": {"notes": ["Within 1.5 eV of the Fermi level the density of states, per eV and atom and averaged over about 0.1 eV, is highest (1.23) at the lower end of that range. Within 1.5 eV of the Fermi level it is lowest (0.17) at −0.10 eV."]}, "run_times": {"this_property": ["Our DFT code, r²SCAN single point with density of states (12 atoms, 384 k-points, 2,475-point k-mesh for the density of states, spin-polarised): 2.8 min on 16 vCPUs (Intel Xeon)."]}}